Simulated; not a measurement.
{"property": "energy of slip along a plane", "host": "Ge", "host_structure": "diamond-cubic", "slip": "slip by 1/2[1 -1 0] on (1 1 1), in the shuffle set", "condition": "10×10²⁰ free electrons per cm³", "series": ["The slip by 1/2[1 -1 0] on (1 1 1), in the shuffle set in diamond-cubic Ge, by free carriers"], "definition": "It's the generalised stacking-fault energy: the excess over the perfect crystal, for each unit of area, as the crystal above a plane slips on that below. Its highest value is the unstable fault energy, and isn't a dislocation's Peierls barrier. On the straight path the atoms and the cell relax only along the normal. Its second half mirrors its first. On the free path they also relax sideways, at right angles to the vector. No atom relaxes along the vector, and the plane keeps its smallest cell, so a lower route may exist. The carriers have a uniform background of opposite charge in place of dopants, in the neutral crystal's lattice. The smearing weakens their binding, and a deep level can draw only on the carriers of this short cell.", "method": "r²SCAN, with plane waves and PAW, in a leaning periodic cell of 14 atoms with no vacuum, and one slip plane in its 23 Å. The learned potential PET-MAD mapped 165 shifts, up to 1.4 Å to either side of the straight path, in the unstrained neutral crystal. Its lowest route gave the free path's starts. The plane waves faded out smoothly about a cutoff of 360 eV, with Gaussian smearing of 0.1 eV, and energies are taken to zero width. It was relaxed on 9×9×1 k-points, and its energy is on 20×20×2. The DFT code's search for lower electronic states ran on each final structure, and included magnetic ones. HSE06, PBEsol and LDA repeated the highest points as single points on r²SCAN's structures, at 300, 300 and 300 eV. The structures were scaled by 1.000 for PBEsol and 0.991 for LDA, which brings the pure host to that functional's own volume. HSE06 took the coarser mesh, and its energies add r²SCAN's change from that to the finer one. There is no spin–orbit coupling, and no vibration or temperature. Neighbours are listed out to 3.00 Å, or to 1.22 times the nearest one's distance if that is more.", "known_errors": "The energy of slip hasn't been checked against measurements. Cells half as long again moved six curves' tops by 0.3% on average. A search on a wider grid, with about four times the points, found no lower unbroken path for any of 20 curves drawn at random. The effect of strain or of carriers hasn't been checked against measurements.", "doubts": ["Some of these results are doubtful; see the notes after them."], "geometry_r2SCAN": {"vector_in_the_printed_cells_ang": [2.007, -3.476, 0.0], "its_length_ang": 4.014, "gap_between_the_atomic_planes_ang": 2.458}, "straight_path": {"highest_energy_mJ_per_m2": {"r2SCAN": 1171, "HSE06": 1188, "PBEsol": 957, "LDA": 990}, "its_share_of_the_vector": 0.5, "steepest_slope_r2SCAN_GPa": 9.39, "curve_r2SCAN": {"share_of_the_vector": [0.071, 0.143, 0.214, 0.286, 0.357, 0.429, 0.5], "energy_mJ_per_m2": [42.7, 156, 331, 556, 819, 1065, 1171], "restoring_stress_GPa": [2.72, 5.16, 7.14, 8.74, 9.38, 6.86, 0.0], "expansion_along_the_normal_ang": [0.05, 0.1, 0.14], "shortest_distance_across_the_plane_ang": ["Ge–Ge 2.47", "Ge–Ge 2.49", "Ge–Ge 2.53", "Ge–Ge 2.60", "Ge–Ge 2.71", "Ge–Ge 2.87", "Ge–Ge 3.05"]}, "at_the_highest_point_r2SCAN": {"on_the_coarser_mesh_mJ_per_m2": 1173, "nearest_inequivalent_atoms": [{"element": "Ge", "height_ang": -5.39, "neighbours_ang": "4 Ge at 2.461"}, {"element": "Ge", "height_ang": -4.55, "neighbours_ang": "3 Ge at 2.462, 1 Ge at 2.474", "bader_charge_e": -0.04}, {"element": "Ge", "height_ang": -2.08, "neighbours_ang": "1 Ge at 2.474, 3 Ge at 2.498"}, {"element": "Ge", "height_ang": -1.15, "neighbours_ang": "3 Ge at 2.498", "bader_charge_e": -0.03}], "cell_ang": [[4.014, 0.0, 0.0], [2.007, 3.476, 0.0], [-1.004, -0.579, 23.079]], "atoms_ang": ["Ge 0.000 0.000 1.153", "Ge 2.007 1.159 1.977", "Ge 2.007 1.159 4.436", "Ge 4.014 2.317 5.268", "Ge 4.014 2.317 7.742", "Ge 0.000 0.000 8.675", "Ge 3.011 1.738 10.970", "Ge 5.018 2.897 11.903", "Ge 5.018 2.897 14.377", "Ge 1.004 0.579 15.209", "Ge 1.004 0.579 17.668", "Ge 3.011 1.738 18.492", "Ge 3.011 1.738 20.950", "Ge 5.018 2.897 21.774"]}}, "free_path": {"highest_energy_mJ_per_m2": {"r2SCAN": 1091, "HSE06": 1116, "PBEsol": 866, "LDA": 892}, "its_share_of_the_vector": 0.5, "curve_r2SCAN": {"share_of_the_vector": [0.071, 0.143, 0.214, 0.286, 0.357, 0.429, 0.5, 0.571, 0.643, 0.714, 0.786, 0.857, 0.929], "energy_mJ_per_m2": [42.6, 153, 317, 528, 770, 993, 1091, 993, 770, 528, 317, 153, 42.6], "restoring_stress_GPa": [2.68, 4.92, 6.67, 8.11, 8.62, 6.1, 0.0, -6.1, -8.62, -8.11, -6.67, -4.92, -2.68], "expansion_along_the_normal_ang": [0.0, 0.03, 0.06, 0.03, 0.0], "move_to_the_side_ang": [-0.07, -0.17, -0.25, -0.34, -0.44, -0.57, -0.62, -0.57, -0.44, -0.34, -0.25, -0.17, -0.07], "shortest_distance_across_the_plane_ang": ["Ge–Ge 2.47", "Ge–Ge 2.49", "Ge–Ge 2.53", "Ge–Ge 2.59", "Ge–Ge 2.69", "Ge–Ge 2.83", "Ge–Ge 2.99", "Ge–Ge 2.83", "Ge–Ge 2.69", "Ge–Ge 2.59", "Ge–Ge 2.53", "Ge–Ge 2.49", "Ge–Ge 2.47"]}, "at_the_highest_point_r2SCAN": {"on_the_coarser_mesh_mJ_per_m2": 1086, "nearest_inequivalent_atoms": [{"element": "Ge", "height_ang": -5.35, "neighbours_ang": "4 Ge at 2.462"}, {"element": "Ge", "height_ang": -4.51, "neighbours_ang": "3 Ge at 2.463, 1 Ge at 2.468", "bader_charge_e": -0.03}, {"element": "Ge", "height_ang": -2.05, "neighbours_ang": "2 Ge at 2.469, 2 Ge at 2.521"}, {"element": "Ge", "height_ang": -1.1, "neighbours_ang": "1 Ge at 2.470, 2 Ge at 2.521, 2 Ge at 2.995", "bader_charge_e": -0.03}], "cell_ang": [[4.014, 0.0, 0.0], [2.007, 3.476, 0.0], [-1.539, -0.889, 23.002]], "atoms_ang": ["Ge 0.024 0.014 1.194", "Ge 2.030 1.172 2.020", "Ge 2.054 1.186 4.479", "Ge 4.060 2.344 5.311", "Ge 3.929 2.268 7.775", "Ge -0.117 -0.067 8.723", "Ge 2.644 1.527 10.927", "Ge 4.620 2.667 11.875", "Ge 4.487 2.591 14.339", "Ge 0.473 0.273 15.172", "Ge 0.496 0.286 17.630", "Ge 2.502 1.445 18.456", "Ge 2.500 1.444 20.913", "Ge 4.507 2.602 21.739"]}}, "perfect_crystal_r2SCAN": {"space_group": "Fd-3m (227)", "unstrained_cell_to_which_the_indices_refer": {"a_ang": 5.677, "b_ang": 5.677, "c_ang": 5.677, "alpha": 90.0, "beta": 90.0, "gamma": 90.0}, "bulk_modulus_at_fixed_shape_and_sites_GPa": 72, "unstrained_gap_eV": 0.36, "atoms": [{"element": "Ge", "neighbours_ang": "4 Ge at 2.458", "bader_charge_e": -0.02}]}, "notes_on_the_results": {"doubts": ["In HSE06 the DFT code warned of gap_may_close. That is a numerical caution on a cell with little or no gap, and not a finding."]}, "run_times": ["r²SCAN relaxation of the perfect crystal, in the DFT code (2 atoms): 8 s on 8 vCPUs (AMD EPYC).", "a search of paths of slip on the learned potential PET-MAD (8 atoms): 25 s on 16 vCPUs (AMD EPYC).", "r²SCAN single points of the perfect crystal, in the DFT code (14 atoms): 40 s on 8 vCPUs (AMD EPYC).", "r²SCAN relaxations and single points along a slip, in the DFT code, 3 runs (14 atoms): 59 to 1,002 s each on 16 vCPUs (AMD EPYC).", "HSE06 single points on r²SCAN's structures, in the DFT code (14 atoms): 124 s on 16 vCPUs (AMD EPYC).", "PBEsol search for the perfect crystal's volume, in the DFT code (2 atoms): 3 s on 8 vCPUs (AMD EPYC).", "PBEsol single points on r²SCAN's structures, in the DFT code (14 atoms): 48 s on 16 vCPUs (AMD EPYC).", "LDA search for the perfect crystal's volume, in the DFT code (2 atoms): 4 s on 8 vCPUs (AMD EPYC).", "LDA single points on r²SCAN's structures, in the DFT code (14 atoms): 42 s on 16 vCPUs (AMD EPYC)."]}